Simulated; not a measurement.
{"series": "Local modes of an interstitial atom in zinc-blende ZnSe", "what_changes": "the atom, with its charge", "about": "These values are gathered from the members' own records, and the series may have further members that aren't given here. A pair of members is compared in the methods that have both. The methods disagree on it if two put it in opposite orders, each by more than any stated margin, and it's otherwise too close to tell if one is within that margin. Signs are counted likewise. A percentage is null where the mean size is within the margin. Agreement between methods doesn't show that they're right.", "quantities": [{"quantity": "the harmonic wavenumber of the highest local vibrational mode of the defect's light atoms and their neighbours, in cm⁻¹", "methods_and_checks": ["Plane-wave PAW DFT in VASP, by finite displacements, in cells of 64 to 224 sites. Each method relaxes the defect itself, on one fixed lattice. A mode counts as local only outside the host's phonon bands, so a defect with none may still vibrate faster than one whose mode lies in a gap between them. Another method's value is for the mode that is highest in r²SCAN, though it may not be that method's own highest. It's r²SCAN's value times their ratio, which may be from a smaller cell or fewer k-points. A small v is a vacancy. For modes of H, r²SCAN passed a check against 43 measured lines, mostly stretches, in Si, Ge, III–V and II–VI compounds and oxides. Taking the anharmonic fundamental where one is given, it was 3.3% off on average and 12% at worst, and its changes between defects in one host were 15% off, with the right sign in all 61 that were over 3%. Ten of those stretches have only a harmonic value, which was 5% too high on average. With the same anharmonic shifts, HSE06 was about 4% off (mostly too high), PBEsol 6% (mostly too low) and RPBE 3%."], "members": [{"member": "H_i(+1)", "note": "In r²SCAN it lies 833% above the host's phonon bands. The light atom with the largest share is H (99%), which is nearest to Se at 1.47 Å.", "r²SCAN": 2317.0, "HSE06": 2402.0, "PBEsol": 2173.0, "RPBE": 2242.0}, {"member": "H_i(-1)", "note": "In r²SCAN it lies 438% above the host's phonon bands. The light atom with the largest share is H (100%), which is nearest to Zn at 1.74 Å and Zn at 1.74 Å. Its form may be metastable in r²SCAN.", "r²SCAN": 1338.0, "HSE06": 1309.0, "PBEsol": 1273.0, "RPBE": 1241.0}], "agreement": {"margin": 10.0, "all methods": {"on_each_member's_sign": {"agree": 2, "disagree": 0}, "on_each_pair's_order": {"agree": 1, "disagree": 0}}, "HSE06 against r²SCAN": {"on_each_member's_sign": {"agree": 2, "disagree": 0}, "on_each_pair's_order": {"agree": 1, "disagree": 0}, "mean_difference": 28.0, "mean_absolute_difference_as_percent_of_the_mean_size": 3.1, "mean_absolute_difference_in_changes_between_members_as_percent_of_their_mean_size": 11.6}, "PBEsol against r²SCAN": {"on_each_member's_sign": {"agree": 2, "disagree": 0}, "on_each_pair's_order": {"agree": 1, "disagree": 0}, "mean_difference": -104.0, "mean_absolute_difference_as_percent_of_the_mean_size": 5.7, "mean_absolute_difference_in_changes_between_members_as_percent_of_their_mean_size": 8.1}, "RPBE against r²SCAN": {"on_each_member's_sign": {"agree": 2, "disagree": 0}, "on_each_pair's_order": {"agree": 1, "disagree": 0}, "mean_difference": -86.0, "mean_absolute_difference_as_percent_of_the_mean_size": 4.7, "mean_absolute_difference_in_changes_between_members_as_percent_of_their_mean_size": 2.2}}}]}